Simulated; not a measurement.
{"series": "Pairs of Sn on a site of Ga with a defect on a site of N in wurtzite GaN, at the charge +2", "what_changes": "the partner", "about": "These values are gathered from the members' own records, and the series may have further members that aren't given here. A pair of members is compared in the methods that have both. The methods disagree on it if two put it in opposite orders, each by more than any stated margin, and it's otherwise too close to tell if one is within that margin. Signs are counted likewise. A percentage is null where the mean size is within the margin. Agreement between methods doesn't show that they're right.", "quantities": [{"quantity": "the relaxation volume with the Fermi level tied to the conduction band's edge, in Å³", "methods_and_checks": ["Plane-wave PAW DFT, from supercells' stresses, with each method on its own lattice. Against measurements, and as a share of their mean size, HSE06 missed the volumes of 12 dopants in Si, Ge, GaAs and diamond by 20% on average, the pressure shifts of 16 levels in Si, Ge, GaAs and InP by 19%, and the traceless dipoles of 6 defects in Si and diamond by 26%, with every clear sign right. Most of those levels' shifts are largely the band's own. No other host was checked, and so no oxide or nitride."], "members": [{"member": "O on a site of N", "note": "In the search this pair lay above its separated parts at every Fermi level, so it isn't bound, and would last only while they can't move.", "HSE06": 20.5, "DD-r²SCAN": 20.1, "r²SCAN": 20.3}, {"member": "a vacancy of N", "HSE06": 19.2, "DD-r²SCAN": 18.8, "r²SCAN": 18.7}], "agreement": {"margin": 0.7, "all methods": {"on_each_member's_sign": {"agree": 2, "disagree": 0}, "on_each_pair's_order": {"agree": 1, "disagree": 0}}, "DD-r²SCAN against HSE06": {"on_each_member's_sign": {"agree": 2, "disagree": 0}, "on_each_pair's_order": {"agree": 1, "disagree": 0}, "mean_difference": -0.4, "mean_absolute_difference_as_percent_of_the_mean_size": 2.0, "mean_absolute_difference_in_changes_between_members_as_percent_of_their_mean_size": 0.0}, "r²SCAN against HSE06": {"on_each_member's_sign": {"agree": 2, "disagree": 0}, "on_each_pair's_order": {"agree": 1, "disagree": 0}, "mean_difference": -0.35, "mean_absolute_difference_as_percent_of_the_mean_size": 1.8, "mean_absolute_difference_in_changes_between_members_as_percent_of_their_mean_size": 23.1}}}]}